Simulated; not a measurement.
{"property": "segregation of a dopant, solute or vacancy to a planar fault", "host": "Ge", "host_structure": "diamond-cubic", "fault": "coherent twin boundary on (1 1 1)", "guest": "Pb on a site of Ge, neutral", "series": ["Guests on sites of Ge at the coherent twin boundary on (1 1 1) in diamond-cubic Ge"], "definition": "A segregation energy is that of the cell with the guest at a site, less that with it at the reference, 7.8 Å from the fault's middle. A negative one means that the fault binds the guest. The record is for this charge alone, which needn't be the stable one.", "method": "r²SCAN in VASP 6.6.1, with plane waves and PAW, in a fixed periodic cell of 240 sites, in which the faults lie 16 Å apart and the guest 13.9 Å from its images. The learned potential PET-MAD, which knows no charge, relaxed 20 starts, with the guest or its neighbours pushed off each site. r²SCAN relaxed every atom, from each ideal site, shaken and without symmetry. It took the PAW files Ge and Pb_d, and our own optimiser moved the atoms. Any Bader charges are critic2's, on VASP's grid, and any moments are within the PAW spheres. The plane waves had a cutoff of 350 eV, with Gaussian smearing of 0.01 eV, and energies are taken to zero width. The k-mesh was 2×2×1, shifted off Γ. Each final structure was run with and without spin, unless it had closed shells and a gap of over 0.4 eV, and the lower state kept. HSE06 and PBEsol repeated the main sites as single points on r²SCAN's structures, at 350 and 350 eV. The structures were scaled by 1.004 for PBEsol, which brings the pure host to that functional's own volume. HSE06 began from r²SCAN's spin, at the one k-point (¼, ¼, ¼) and with a coarser grid for the orbitals, and its energies add r²SCAN's change from those to its own mesh and grid. There is no spin–orbit coupling, and no vibration or temperature. Neighbours are listed out to 3.00 Å, or to 1.22 times the nearest one's distance if that is more. The clean fault's and the perfect crystal's values are from smaller cells, with their own meshes and cutoffs.", "known_errors": "No segregation energy has been checked against a measurement. Wider or longer cells moved ten guests' energies by 0.003 eV (3%) on average, and at most by 0.019. A search with about three times the starts, and harder shakes, changed one of 32 cases drawn at random by over 0.01 eV: an interstitial H, by 0.08. None of those guests had a lone pair. Any checks and tests that are quoted were made in another program, our DFT code, on like cells. On 33 cases in semiconductors, the two programs' segregation energies differed on average by 0.005 eV (2%) in r²SCAN and 0.004 (2%) in HSE06, and at most by 0.04 of 1.5 eV.", "segregation_energy_on_the_site_nearest_the_fault's_middle_eV": {"r2SCAN": -0.048, "HSE06": -0.043, "PBEsol": -0.042}, "agreement": "The methods agree on the sign. They span 0.006, or 14% of their mean size.", "sites": [{"height_ang": -1.24, "segregation_energy_eV": {"r2SCAN": -0.048, "HSE06": -0.043, "PBEsol": -0.042}, "r2SCAN": {"without_the_guest": {"stacking": "hexagonal", "neighbours_ang": "3 Ge at 2.460, 1 Ge at 2.479"}, "neighbours_ang": "3 Ge at 2.643, 1 Ge at 2.658", "move_off_the_site_ang": 0.01, "bader_charge_e": 0.1, "gap_on_a_mesh_that_misses_the_band_edges_eV": 0.9}}, {"height_ang": -2.06, "segregation_energy_eV": {"r2SCAN": -0.009, "HSE06": -0.007, "PBEsol": -0.006}, "r2SCAN": {"without_the_guest": {"stacking": "cubic", "neighbours_ang": "4 Ge at 2.459"}, "neighbours_ang": "2 Ge at 2.641, 2 Ge at 2.644", "move_off_the_site_ang": 0.01, "bader_charge_e": 0.1, "gap_on_a_mesh_that_misses_the_band_edges_eV": 0.9}}, {"height_ang": -4.52, "segregation_energy_eV": {"r2SCAN": 0.004}, "r2SCAN": {"without_the_guest": {"stacking": "cubic", "neighbours_ang": "4 Ge at 2.458"}, "neighbours_ang": "4 Ge at 2.639", "move_off_the_site_ang": 0.01, "bader_charge_e": 0.1, "gap_on_a_mesh_that_misses_the_band_edges_eV": 0.91}}, {"height_ang": -5.33, "segregation_energy_eV": {"r2SCAN": 0.001}, "r2SCAN": {"without_the_guest": {"stacking": "cubic", "neighbours_ang": "4 Ge at 2.459"}, "neighbours_ang": "4 Ge at 2.640", "move_off_the_site_ang": 0.0, "bader_charge_e": 0.1, "gap_on_a_mesh_that_misses_the_band_edges_eV": 0.9}}, {"height_ang": -7.79, "role": "the reference", "stands_at_eV": 0.0, "r2SCAN": {"without_the_guest": {"stacking": "cubic", "neighbours_ang": "4 Ge at 2.459"}, "neighbours_ang": "4 Ge at 2.640", "move_off_the_site_ang": 0.0, "bader_charge_e": 0.1, "gap_on_a_mesh_that_misses_the_band_edges_eV": 0.91}}], "change_in_the_fault's_energy_for_each_percent_of_those_sites_mJ_per_m2": {"about": "It's an estimate for dilute guests spread at random, with no segregation. One part sums the energies on the 6 atomic planes of Ge nearest the fault, and is uncertain by about 0.3, from the reference alone. The other is from the clean fault's energies in our DFT code under biaxial strains of ±2%, as each per cent changes the lattice by +0.216%, taken as alike along all axes.", "r2SCAN": -0.1, "its_parts": {"from_the_sites": -1.2, "from_the_lattice": 1.1}}, "relaxation_volume_at_the_reference_from_the_cell's_pressure_r2SCAN_ang3": 14.8, "clean_fault_r2SCAN": {"energy_mJ_per_m2": 33.8, "expansion_along_the_normal_ang": 0.009, "volume_for_each_site_ang3": 22.92}, "perfect_crystal_r2SCAN": {"space_group": "Fd-3m (227)", "unstrained_cell_to_which_the_indices_refer": {"a_ang": 5.68, "b_ang": 5.68, "c_ang": 5.68, "alpha": 90.0, "beta": 90.0, "gamma": 90.0}, "bulk_modulus_at_fixed_shape_and_sites_GPa": 73, "unstrained_gap_on_its_own_denser_mesh_eV": 0.37}, "structures_r2SCAN": {"about": "The atoms are those nearest the guest, in Å from it, with z along the fault's normal.", "cell_ang": [[12.049, -6.957, 0.0], [0.0, 13.913, 0.0], [0.0, 0.0, 32.812]], "at_a_height_of_-1.24_ang": ["Pb 0.000 0.000 0.000", "Ge 2.154 1.244 -0.891", "Ge 0.000 -2.489 -0.891", "Ge -2.155 1.244 -0.892", "Ge 0.000 0.000 2.658", "Ge -2.037 3.516 -0.012", "Ge -2.024 -3.524 -0.012", "Ge 2.026 -3.522 -0.012", "Ge -4.064 0.008 -0.012", "Ge 2.040 3.516 -0.012", "Ge 4.065 0.008 -0.012", "Ge -2.032 1.176 -3.327", "Ge 0.003 -2.350 -3.327", "Ge 2.038 1.175 -3.326", "Ge 2.030 1.172 3.339", "Ge 0.000 -2.344 3.339", "Ge -2.030 1.172 3.339"], "at_the_reference": ["Pb 0.000 0.000 0.000", "Ge 2.154 1.244 -0.882", "Ge 0.000 -2.488 -0.882", "Ge -2.155 1.244 -0.882", "Ge 0.000 0.000 2.642", "Ge 2.036 3.516 -0.003", "Ge 4.063 0.005 -0.003", "Ge -2.027 -3.521 -0.003", "Ge 2.028 -3.520 -0.003", "Ge -4.063 0.005 -0.004", "Ge -2.035 3.516 -0.003", "Ge -2.030 -1.172 3.321", "Ge 2.032 -1.172 3.321", "Ge 0.001 2.345 3.321", "Ge 2.036 1.175 -3.320", "Ge 0.000 -2.351 -3.320", "Ge -2.035 1.175 -3.320"]}, "run_times": ["r²SCAN relaxation of the perfect crystal, in VASP (2 atoms): 169 s on 16 vCPUs (AMD EPYC).", "r²SCAN relaxation of a fault, with single points of it and of the perfect crystal, in VASP (20 atoms): 282 s on 32 vCPUs (AMD EPYC).", "a search of a guest's sites and forms on the learned potential PET-MAD (240 atoms): 106 s on 16 vCPUs (AMD EPYC).", "r²SCAN runs of the wide cell without a guest, in VASP, 2 runs (240 atoms): 803 to 3,998 s each on 32 vCPUs (AMD EPYC).", "r²SCAN relaxation and single point of a guest at one site, in VASP, 5 runs (240 atoms): 1,619 to 2,721 s each on 32 vCPUs (AMD EPYC, Intel Xeon).", "HSE06 single points on r²SCAN's structures, in VASP, 3 runs (240 atoms): 4,945 to 5,769 s each on 32 vCPUs (AMD EPYC, Intel Xeon).", "PBEsol search for the perfect crystal's volume, in VASP (2 atoms): 15 s on 16 vCPUs (AMD EPYC).", "PBEsol single points on r²SCAN's structures, in VASP, 3 runs (240 atoms): 376 to 522 s each on 32 vCPUs (AMD EPYC)."]}